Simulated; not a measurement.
{"series": "Ordered monolayers: R–SO₃H → RSO₃* + H*; bare wurtzite ZnO(10-10); 3.98 molecules per nm²", "what_changes": "the tail", "about": "These values are gathered from the members' own records, and the series may have further members that aren't given here. A pair of members is compared in the methods that have both. The methods disagree on it if two put it in opposite orders, each by more than any stated margin, and it's otherwise too close to tell if one is within that margin. Signs are counted likewise. A percentage is null where the mean size is within the margin. Agreement between methods doesn't show that they're right.", "quantities": [{"quantity": "the energy of the equation, per molecule, in eV", "methods_and_checks": ["Plane-wave PAW DFT in VASP 6.6.1, at 0 K with no vibrations. rev-vdW-DF2 relaxed the structures, and r²SCAN+rVV10, optB88-vdW and BEEF-vdW are single points on those. These calculations missed our marks against measured monolayers, as their changes of work function are off by 69 to 87%, mostly too negative, and their energies are unchecked. A second, harder search of 55 random layers found a packing over 0.1 eV lower for 3 of them, by up to 0.3 eV (16%). It moved their changes of work function, which depend strongly on the packing, by about 0.14 eV (12%) on average, and by up to 1.6 eV."], "members": [{"member": "R = butyl", "rev-vdW-DF2": -2.76, "r²SCAN+rVV10": -3.01, "optB88-vdW": -3.05, "BEEF-vdW": -2.56}, {"member": "R = phenyl", "rev-vdW-DF2": -2.68, "r²SCAN+rVV10": -2.97, "optB88-vdW": -2.99, "BEEF-vdW": -2.41}, {"member": "R = octyl", "rev-vdW-DF2": -3.1, "r²SCAN+rVV10": -3.36, "optB88-vdW": -3.53, "BEEF-vdW": -2.84}, {"member": "R = octadecyl", "rev-vdW-DF2": -3.99, "r²SCAN+rVV10": -4.23, "optB88-vdW": -4.77, "BEEF-vdW": -3.6}], "agreement": {"margin": 0.1, "all methods": {"on_each_member's_sign": {"agree": 4, "disagree": 0}, "on_each_pair's_order": {"agree": 5, "disagree": 0, "too_close_to_tell": 1}}, "r²SCAN+rVV10 against rev-vdW-DF2": {"on_each_member's_sign": {"agree": 4, "disagree": 0}, "on_each_pair's_order": {"agree": 5, "disagree": 0, "too_close_to_tell": 1}, "mean_difference": -0.26, "mean_absolute_difference_as_percent_of_the_mean_size": 8.3, "mean_absolute_difference_in_changes_between_members_as_percent_of_their_mean_size": 3.7}, "optB88-vdW against rev-vdW-DF2": {"on_each_member's_sign": {"agree": 4, "disagree": 0}, "on_each_pair's_order": {"agree": 5, "disagree": 0, "too_close_to_tell": 1}, "mean_difference": -0.452, "mean_absolute_difference_as_percent_of_the_mean_size": 14.4, "mean_absolute_difference_in_changes_between_members_as_percent_of_their_mean_size": 37.2}, "BEEF-vdW against rev-vdW-DF2": {"on_each_member's_sign": {"agree": 4, "disagree": 0}, "on_each_pair's_order": {"agree": 5, "disagree": 0, "too_close_to_tell": 1}, "mean_difference": 0.28, "mean_absolute_difference_as_percent_of_the_mean_size": 8.9, "mean_absolute_difference_in_changes_between_members_as_percent_of_their_mean_size": 13.6}}}, {"quantity": "the change of work function, in eV", "methods_and_checks": ["Plane-wave PAW DFT in VASP 6.6.1, at 0 K with no vibrations. rev-vdW-DF2 relaxed the structures, and r²SCAN+rVV10, optB88-vdW and BEEF-vdW are single points on those. These calculations missed our marks against measured monolayers, as their changes of work function are off by 69 to 87%, mostly too negative, and their energies are unchecked. A second, harder search of 55 random layers found a packing over 0.1 eV lower for 3 of them, by up to 0.3 eV (16%). It moved their changes of work function, which depend strongly on the packing, by about 0.14 eV (12%) on average, and by up to 1.6 eV."], "members": [{"member": "R = butyl", "rev-vdW-DF2": -0.09, "r²SCAN+rVV10": 0.0, "optB88-vdW": -0.09, "BEEF-vdW": 0.05}, {"member": "R = phenyl", "rev-vdW-DF2": -0.8, "r²SCAN+rVV10": -0.72, "optB88-vdW": -0.8, "BEEF-vdW": -0.66}, {"member": "R = octyl", "rev-vdW-DF2": -0.11, "r²SCAN+rVV10": -0.02, "optB88-vdW": -0.11, "BEEF-vdW": 0.03}, {"member": "R = octadecyl", "rev-vdW-DF2": -0.12, "r²SCAN+rVV10": -0.03, "optB88-vdW": -0.12, "BEEF-vdW": 0.01}], "agreement": {"margin": 0.3, "all methods": {"on_each_member's_sign": {"agree": 1, "disagree": 0, "too_close_to_tell": 3}, "on_each_pair's_order": {"agree": 3, "disagree": 0, "too_close_to_tell": 3}}, "r²SCAN+rVV10 against rev-vdW-DF2": {"on_each_member's_sign": {"agree": 1, "disagree": 0, "too_close_to_tell": 3}, "on_each_pair's_order": {"agree": 3, "disagree": 0, "too_close_to_tell": 3}, "mean_difference": 0.0875, "mean_absolute_difference_as_percent_of_the_mean_size": null, "mean_absolute_difference_in_changes_between_members_as_percent_of_their_mean_size": 1.4}, "optB88-vdW against rev-vdW-DF2": {"on_each_member's_sign": {"agree": 1, "disagree": 0, "too_close_to_tell": 3}, "on_each_pair's_order": {"agree": 3, "disagree": 0, "too_close_to_tell": 3}, "mean_difference": 0.0, "mean_absolute_difference_as_percent_of_the_mean_size": null, "mean_absolute_difference_in_changes_between_members_as_percent_of_their_mean_size": 0.0}, "BEEF-vdW against rev-vdW-DF2": {"on_each_member's_sign": {"agree": 1, "disagree": 0, "too_close_to_tell": 3}, "on_each_pair's_order": {"agree": 3, "disagree": 0, "too_close_to_tell": 3}, "mean_difference": 0.138, "mean_absolute_difference_as_percent_of_the_mean_size": null, "mean_absolute_difference_in_changes_between_members_as_percent_of_their_mean_size": 1.4}}}]}